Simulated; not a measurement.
{"material": "R-3m RbHoO₂(0001) on Fm-3m K₂PtCl₆(111)", "family": "junctions of semiconductors and insulators", "design": {"substrate": "K2PtCl6", "film": "RbHoO2", "fit": 1}, "method": "One abrupt interface between two stoichiometric slabs in vacuum, at 0 K, with the film strained to the substrate. Indices are on the axes of each space group's standard setting. Each crystal was relaxed beforehand in r²SCAN+rVV10 in VASP. The learned potential PET-MAD ranked its faces and endings, and with D3 chose the arrangement, and but for magnetic metals and some other magnets set the film's thinning and inner displacements and each slab's far face, which DFT holds as they are. r²SCAN+rVV10 in our DFT code (PAW, 480 eV, dipole correction) relaxed up to 6 Å on each side of the interface, and the same atoms of each slab alone, for up to three pairs of endings. The values are those of the pair with the highest work of separation less the cost of its two cuts, which is the potential's less what the bare slabs gain in DFT. Band edges are those of the unstrained bulk crystals in HSE06, plus any spin–orbit shift from r²SCAN in VASP, lined up by the atoms' potentials in each slab's middle, and followed to the interface along any field there.", "check_against_measurements": {"summary": "The valence offsets were compared with published measurements on 103 pairs, whatever face was measured, and the conduction offsets on 40, many of them derived from measured gaps. They were 0.91 and 0.93 eV off (root mean square). Half of the valence offsets were within 0.38 eV, but 19 missed by over 1 eV, and the worst by 3.9 eV. Sorted afterwards, those with a face that is said to be made neutral by a partly filled plane, or with a warning of a field, did no better than predicting no change, and those with a gap of over 6 eV were about 1.2 eV off. The work and the dipole are unchecked. About a fifth of the library was added after this comparison: most of its magnets, ordered alloys and semimetals, every crystal of over 24 atoms, and those with Pr, Nd or a noble gas.", "properties": {"valence offset": {"bar": "missed, with a mean error in a change of 0.92 eV, against a bar of 0.35 and 1.76 for predicting no change", "least_change_taken_as_resolved": "0.95 eV"}, "conduction offset": {"bar": "missed, with a mean error in a change of 0.70 eV, against a bar of 0.35 and 1.42 for predicting no change", "least_change_taken_as_resolved": "0.95 eV"}}}, "known_limit": "Where our DFT code holds a lanthanide's 4f shell in the core, it uses pslibrary's PAW files with an added f projector. That projector was set by agreement with VASP, so a repeat in VASP isn't wholly independent. Our DFT code often warns that a k-mesh, which is shifted off Γ, lacks the crystal's symmetry. For 107 bulk crystals with that warning, the HSE06 gaps were within 0.1 eV of VASP's. Its effect on the slabs is untested.", "warnings": ["The 4f electrons of Ho are held in the core, as for a trivalent atom, by pslibrary's PAW files with an added f projector that was set by agreement with VASP.", "Nothing tests how far the two crystals would react in time, or whether this interface could be grown. Other faces, endings or oxygen contents can give very different values."], "caution": "Some of these results are doubtful; see the notes after them.", "substrate": {"formula": "K2PtCl6", "space_group": "Fm-3m", "lattice_lengths_A": [9.662, 9.662, 9.662], "face": "(111)", "cells_in_the_ending": 1, "outer_planes_before_relaxing": "KCl₃, Pt at 1.4 Å, KCl₃ at 2.8 Å", "on_the_relaxed_bare_face": "each element's outermost atom lies at a depth of 0.0 Å for Cl, 0.2 Å for K and 1.3 Å for Pt", "hse06_gap_eV": 2.92, "r2scan_rvv10_gap_without_spin_orbit_coupling_eV": 1.95, "spin_orbit_coupling_included": true, "bare_ionisation_energy_eV": 7.5, "bare_electron_affinity_eV": 4.57}, "film": {"formula": "RbHoO2", "space_group": "R-3m", "lattice_lengths_A": [3.446, 3.446, 19.424], "face": "(0001)", "cells_in_the_ending": 2, "outer_planes_before_relaxing": "Rb, O₂ at 2.1 Å", "on_the_relaxed_bare_face": "each element's outermost atom lies at a depth of 0.0 Å for Rb, 1.8 Å for O and 2.9 Å for Ho", "note": "The lattice lengths are the unstrained crystal's, and the bare levels the strained film's.", "hse06_gap_eV": 5.06, "r2scan_rvv10_gap_without_spin_orbit_coupling_eV": 4.07, "spin_orbit_coupling_included": true, "bare_ionisation_energy_eV": 2.16, "bare_electron_affinity_eV": -2.91}, "fit": "4 cells of RbHoO₂(0001) on 1 of K₂PtCl₆(111), with [11-20] along [10-1], in 40.4 Å² and 84 atoms; the film is strained by −0.9% and −0.9% in the plane and +0.4% along its normal", "values": {"valence_offset_eV": 1.74, "conduction_offset_eV": 3.88, "work_of_separation_J_per_m2": 0.47, "shortest_distance_across_A": 3.39, "interface_dipole_eV": -3.59, "alignment": "staggered (type II), with the lower conduction edge in K₂PtCl₆ and the higher valence edge in RbHoO₂"}, "standard_errors": {}, "definitions": {"valence_offset_eV": "The film's valence edge less the substrate's.", "conduction_offset_eV": "The film's conduction edge less the substrate's.", "work_of_separation_J_per_m2": "The energy to part the interface into two relaxed slabs, with the film still strained.", "shortest_distance_across_A": "The shortest distance between an atom of the substrate and one of the film.", "interface_dipole_eV": "How far joining raises the film's levels against the substrate's, from where a common vacuum level puts them."}, "search": ["the learned potential PET-MAD, with D3's dispersion, relaxed 32 placings, and has a work of separation of 0.74 J/m² for this one", "K₂PtCl₆ ends, before relaxing and in one cell of its face, in KCl₃, Pt at 1.4 Å, KCl₃ at 2.8 Å", "RbHoO₂(0001) is made neutral by a partly filled outer plane, and ends, before relaxing and in 2 cells of its face, in Rb, O₂ at 2.1 Å", "the potential has no spin, and was given Y in place of Ho"], "other_endings": [], "bonding": "shortest distance across 3.39 Å (Rb–Cl, the film's atom first); contacts within 1.17 times their covalent radii and 0.7 Å of both atoms' shortest: Rb–Cl 12.4 per nm² at 3.39–3.60 Å", "structure": {"cell_A": [[6.832, 0.0, 0.0], [-3.416, 5.917, 0.0], [0.0, 0.0, 56.0]], "symbols": "K Cl Cl Cl Pt Cl Cl Cl K K Cl Cl Cl Pt Cl Cl Cl K K Cl Cl Cl Pt Cl Cl Cl K K Cl Cl Cl Pt Cl Cl Cl K Rb O O Ho Ho O O Rb Rb O O Ho Ho O O Rb Rb O O Ho Ho O O Rb Rb O O Ho Ho O O Rb Rb O O Ho Ho O O Rb Rb O O Ho Ho O O Rb", "substrate_atoms": 36, "positions_from_the_learned_potential_A": [[0.0, 3.94, 7.39], [5.18, 0.95, 7.19], [3.42, 4.0, 7.18], [1.66, 0.96, 7.18], [-3.41, 5.92, 8.52], [-1.77, 4.97, 9.89], [0.0, 1.89, 9.89], [1.79, 4.97, 9.89], [3.42, 1.97, 9.96], [0.0, 0.0, 12.75], [1.77, 2.92, 12.8], [3.42, 0.07, 12.8], [5.06, 2.92, 12.8], [3.42, 1.97, 14.14], [5.06, 1.02, 15.49], [3.42, 3.87, 15.49], [1.77, 1.02, 15.49], [0.0, 3.94, 15.54], [3.42, 1.97, 18.33], [-1.65, 4.89, 18.38], [-0.0, 2.04, 18.38], [1.65, 4.89, 18.38], [0.0, 3.94, 19.72], [1.65, 2.99, 21.06], [-0.0, 5.84, 21.06], [-1.65, 2.99, 21.06], [0.0, 0.0, 21.12], [-0.01, 3.97, 23.66], [5.23, 1.0, 24.12], [3.39, 4.08, 23.95], [1.62, 0.97, 24.1], [3.42, 5.87, 25.45], [-1.73, 4.78, 26.71], [0.03, 1.76, 27.0], [1.72, 4.82, 26.72], [3.4, 1.98, 26.35], [0.01, 4.75, 48.82], [0.01, 2.97, 46.87], [1.72, 5.8, 46.97], [3.43, 0.95, 45.86], [1.72, 3.89, 45.72], [0.01, 4.92, 44.58], [1.72, 1.89, 44.63], [1.72, 5.87, 42.53], [0.02, 2.92, 42.53], [1.72, 3.9, 40.42], [3.43, 0.94, 40.42], [1.72, 1.93, 39.28], [0.01, 4.89, 39.28], [1.72, 5.87, 38.13], [0.01, 2.92, 38.13], [3.43, 0.94, 36.02], [1.72, 3.9, 36.02], [0.01, 4.87, 34.06], [1.73, 1.96, 34.0], [0.01, 2.9, 32.78], [1.71, 5.88, 32.84], [3.43, 0.87, 31.71], [1.72, 3.95, 31.67], [0.01, 4.58, 29.66], [3.43, 4.75, 48.82], [3.43, 2.97, 46.87], [-1.7, 5.8, 46.97], [0.01, 0.95, 45.86], [-1.7, 3.89, 45.72], [3.43, 4.92, 44.58], [5.13, 1.89, 44.63], [-1.69, 5.87, 42.53], [3.43, 2.92, 42.53], [-1.69, 3.9, 40.42], [0.02, 0.94, 40.42], [5.14, 1.93, 39.28], [3.43, 4.89, 39.28], [-1.69, 5.87, 38.13], [3.43, 2.92, 38.13], [0.02, 0.94, 36.02], [-1.69, 3.9, 36.02], [3.43, 4.86, 34.03], [5.13, 1.96, 34.0], [3.43, 2.9, 32.69], [-1.69, 5.88, 32.84], [0.01, 0.93, 31.76], [-1.69, 3.95, 31.67], [3.43, 5.29, 29.65]], "relaxed_positions_A": [[0.0, 3.94, 7.39], [5.18, 0.95, 7.19], [3.42, 4.0, 7.18], [1.66, 0.96, 7.18], [-3.41, 5.92, 8.52], [-1.77, 4.97, 9.89], [0.0, 1.89, 9.89], [1.79, 4.97, 9.89], [3.42, 1.97, 9.96], [0.0, 0.0, 12.75], [1.77, 2.92, 12.8], [3.42, 0.07, 12.8], [5.06, 2.92, 12.8], [3.42, 1.97, 14.14], [5.06, 1.02, 15.49], [3.42, 3.87, 15.49], [1.77, 1.02, 15.49], [0.0, 3.94, 15.54], [3.42, 1.97, 18.33], [-1.65, 4.89, 18.38], [0.0, 2.04, 18.38], [1.65, 4.89, 18.38], [0.0, 3.94, 19.72], [1.65, 2.99, 21.06], [0.0, 5.84, 21.06], [-1.65, 2.99, 21.06], [0.0, 0.0, 21.12], [0.0, 3.95, 23.82], [5.21, 0.99, 24.1], [3.4, 4.05, 23.94], [1.64, 0.97, 24.08], [3.42, 5.86, 25.43], [-1.72, 4.79, 26.7], [0.03, 1.76, 26.96], [1.73, 4.81, 26.72], [3.41, 1.98, 26.4], [0.01, 4.75, 48.78], [0.01, 2.97, 46.83], [1.72, 5.8, 46.94], [3.42, 0.95, 45.83], [1.72, 3.89, 45.68], [0.01, 4.92, 44.54], [1.72, 1.89, 44.59], [1.72, 5.87, 42.49], [0.01, 2.92, 42.49], [1.72, 3.9, 40.39], [3.43, 0.94, 40.39], [1.72, 1.93, 39.24], [0.01, 4.89, 39.24], [1.72, 5.87, 38.09], [0.01, 2.92, 38.09], [3.43, 0.94, 35.99], [1.72, 3.9, 35.99], [0.01, 4.87, 33.94], [1.73, 1.96, 33.89], [0.01, 2.91, 32.71], [1.72, 5.88, 32.79], [3.43, 0.87, 31.66], [1.72, 3.96, 31.6], [0.01, 4.73, 29.65], [3.43, 4.75, 48.78], [3.42, 2.97, 46.83], [-1.7, 5.8, 46.94], [0.01, 0.95, 45.83], [-1.7, 3.89, 45.68], [3.42, 4.92, 44.54], [5.13, 1.89, 44.59], [-1.7, 5.87, 42.49], [3.43, 2.92, 42.49], [-1.7, 3.9, 40.39], [0.01, 0.94, 40.39], [5.14, 1.93, 39.24], [3.43, 4.89, 39.24], [-1.7, 5.87, 38.09], [3.43, 2.92, 38.09], [0.01, 0.94, 35.99], [-1.7, 3.9, 35.99], [3.43, 4.85, 33.92], [5.13, 1.96, 33.89], [3.43, 2.9, 32.63], [-1.69, 5.88, 32.79], [0.01, 0.92, 31.72], [-1.7, 3.96, 31.61], [3.43, 5.26, 29.62]], "largest_force_eV_per_A": 0.031}, "notes_on_the_results": {"warnings": ["Alone, the slab of RbHoO₂ has states deep in its gap, as a face that isn't fully reconstructed does. Its bare levels, the dipole and the work may therefore be far from a real surface's, and so may the line-up where the crystals hardly bond.", "The joined cell has next to no gap in r²SCAN, so the offsets depend on how the states there are filled."]}, "run_times": ["structure search with the learned potential PET-MAD and D3 (84 atoms): 156 s on 16 vCPUs (AMD EPYC).", "r²SCAN+rVV10 potentials and edges of a bulk crystal in our DFT code, 2 runs (4 to 9 atoms): 5 to 11 s each on 16 vCPUs (AMD EPYC).", "HSE06 band edges of a bulk crystal in our DFT code (9 atoms): 14 s on 16 vCPUs (AMD EPYC).", "HSE06 band edges of a bulk crystal in our DFT code (4 atoms): 18 s on 16 vCPUs (AMD EPYC).", "r²SCAN+rVV10 relaxation of a slab in our DFT code, 3 runs (36 to 84 atoms): 75 to 1,167 s each on 16 vCPUs (AMD EPYC, Intel Xeon).", "r²SCAN+rVV10 single point of a slab in our DFT code, 3 runs (36 to 84 atoms): 18 to 106 s each on 16 vCPUs (AMD EPYC)."]}